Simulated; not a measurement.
{"formula": "SrGaSbO", "space_group": "P6_3mc", "property": "dielectric response", "method": {"name": "r²SCAN perturbation theory, at 0 K", "program": "dft", "known_error": "In our tests against measurements, in r²SCAN, electronic permittivities of main-group and closed-shell compounds were typically 4% too high (65 crystals), and static ones under 20 were 4% off (85, mostly measured at room temperature)."}, "notes": ["In our tests on crystals that have gaps under 1.5 eV and no Pb or Bi, the electronic permittivity was up to 40% off.", "The indices and the reflectance, at normal incidence, hold well below the gap and above the vibrations, and the polarisability is by Clausius and Mossotti's relation. A single permittivity is a mean over directions, and the single index and the reflectance follow from the mean electronic permittivity. The principal indices are listed lowest first, and the birefringence is their spread.", "Tensors have x along a and y in the plane of a and b, and a Born tensor is that of the atom at its site's listed position, with a row for each direction of the field.", "The listed frequencies are harmonic, at Γ and transverse, with each degenerate set given once. Stability away from Γ wasn't calculated.", "The static permittivity is for a cell that keeps its shape, so it leaves out any part from a piezoelectric strain.", "The values leave out spin–orbit coupling.", "The remaining notes are on the crystal's structure and ground state.", "The gap in r²SCAN is typically 20 to 30% too narrow, by our tests.", "With spin–orbit coupling a gap in r²SCAN is usually too narrow, so it needn't be nearer the real one than the gap without."], "caution": "Some of these results are doubtful; see the notes after them.", "structure": {"cell": {"a": 4.216, "c": 12.336}, "sites": [["Sr", "2b", "1/3", "2/3", 0], ["Ga", "2a", 0, 0, 0.2012], ["Sb", "2b", "1/3", "2/3", 0.2857], ["O", "2a", 0, 0, 0.0501]], "relaxed_in": "r²SCAN", "starting_structure": "a guess, made by putting other elements into another crystal's structure, and relaxing or resizing it with learned potentials"}, "values": {"static_permittivity": 13.3, "electronic_permittivity": 8.09, "ionic_permittivity": 5.24, "refractive_index": 2.84, "principal_refractive_indices": [2.264, 3.095, 3.095], "birefringence": 0.831, "reflectance_below_the_gap": 0.23, "electronic_polarisability_Å3_per_formula_unit": 15.9, "static_permittivity_tensor": [[14.8, 0, 0], [0, 14.8, 0], [0, 0, 10.4]], "electronic_permittivity_tensor": [[9.58, 0, 0], [0, 9.58, 0], [0, 0, 5.13]], "born_charges_e": [{"site": "Sr", "mean": 2.58, "tensor": [[2.39, 0, 0], [0, 2.39, 0], [0, 0, 2.96]]}, {"site": "Ga", "mean": 2.28, "tensor": [[2.6, 0, 0], [0, 2.6, 0], [0, 0, 1.63]]}, {"site": "Sb", "mean": -2.21, "tensor": [[-2.69, 0, 0], [0, -2.69, 0], [0, 0, -1.27]]}, {"site": "O", "mean": -2.65, "tensor": [[-2.31, 0, 0], [0, -2.31, 0], [0, 0, -3.33]]}], "infrared_active_frequencies_cm-1": [88, 129, 196, 206, 282, 555], "permittivity_that_each_adds": [0.77, 1.31, 0.05, 0.79, 1.91, 0.4], "other_optical_frequencies_cm-1": [44, 76, 79, 136, 204, 205, 287, 619], "highest_polar_longitudinal_frequency_cm-1": 619}, "ground_state": {"method": "r²SCAN", "program": "dft", "energy_above_hull_meV_per_atom": 7, "magnetic_order": "none"}, "notes_on_the_results": {"notes": ["The k-mesh may be coarse for the vibrations. It wasn't refined further, since a small error in their forces would change the static permittivity by under 4%.", "Of the 5.24 that the ions add to the mean permittivity, 1.91 comes from the vibration at 282 cm⁻¹ (kinetic energy 90% O), 1.31 from that at 129 cm⁻¹ (67% Sr and 30% Sb) and 0.79 from that at 206 cm⁻¹ (66% Ga and 32% Sb). The lowest vibration that adds 0.1 or more is at 88 cm⁻¹ (62% Sr and 27% Sb), and adds 0.77. The polar vibrations' mean frequency, weighted by what each adds and taken over inverse squares, is 153 cm⁻¹.", "The lowest optical vibration's kinetic energy is 46% Sb, 27% Ga and 23% Sr, and the highest one's 86% O and 13% Ga.", "The remaining notes are on the crystal's structure and ground state.", "The crystal lies 7 meV per atom above another structure of this formula, one from our own calculations in space group R3m."]}, "run_times": {"this_property": ["r²SCAN DFPT Γ-point phonons, permittivity and Born charges with their ground state (8 atoms, 147 k-points, 720-point k-mesh for the density and further k-points of its own for the field's response): 2.0 min on 16 vCPUs (Intel Xeon)."]}}